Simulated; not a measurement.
{"series": "On α-AlF₃(01-12) at its sixfold site, one Al atom takes one THF after another", "what_changes": "their number", "about": "These values are gathered from the members' own records, and the series may have further members that aren't given here. A pair of members is compared in the methods that have both. The methods disagree on it if two put it in opposite orders, each by more than any stated margin, and it's otherwise too close to tell if one is within that margin. Signs are counted likewise. A percentage is null where the mean size is within the margin. Agreement between methods doesn't show that they're right.", "quantities": [{"quantity": "the energy to take up the last ligand, in eV", "methods_and_checks": ["A model of a step in thermal atomic layer etching. Materials and reagents are varied systematically, so this pair needn't be a known or workable etch. Each value is the energy of its equation's right side less the left, so a large positive one is a very unfavourable step. What isn't in square brackets is a gas. Each gas is the one written molecule, though some would condense or form dimers, as those of Al and Ga do strongly. Plane-wave PAW DFT, with no zero-point terms. Learned potentials proposed the structures, r²SCAN+rVV10 converged them, and any other method is a single point on those. RPBE has no dispersion term, so can put a state that dispersion binds, as it does a large adsorbed molecule, far too high. This sort of step hasn't been checked against measurements on surfaces. With two or more ligands on the atom, one search alone can miss a far lower form. "], "members": [{"member": "1", "note": "[surface] + THF → [Al with 1 THF]. With 1 THF, 1 of the surface's own F has gone to a new site, and that state's energy includes this, on which the methods can differ much. THF is tetrahydrofuran. By a learned potential, the surface with 1 THF on its Al atom is metastable by about 0.4 eV.", "r²SCAN+rVV10": -1.86, "HSE06-D3(BJ)": -1.65, "rev-vdW-DF2": -1.6, "RPBE": -0.58, "ωB97M-V": -1.85}, {"member": "2", "note": "[Al with 1 THF] + THF → [Al with 2 THF]. With 1 THF, 1 of the surface's own F has gone to a new site, and that state's energy includes this, on which the methods can differ much. With 2 THF, the Al atom has moved 2.9 Å from its site, and is already partly removed. THF is tetrahydrofuran. By a learned potential, the surface with 2 THF on its Al atom is metastable by about 2.1 eV.", "r²SCAN+rVV10": -0.17, "HSE06-D3(BJ)": -0.14, "rev-vdW-DF2": -0.24, "RPBE": 0.17, "ωB97M-V": -0.22}], "agreement": {"margin": 0.03, "all methods but RPBE": {"on_each_member's_sign": {"agree": 2, "disagree": 0}, "on_each_pair's_order": {"agree": 1, "disagree": 0}}, "all methods": {"on_each_member's_sign": {"agree": 1, "disagree": 1}, "on_each_pair's_order": {"agree": 1, "disagree": 0}}, "HSE06-D3(BJ) against r²SCAN+rVV10": {"on_each_member's_sign": {"agree": 2, "disagree": 0}, "on_each_pair's_order": {"agree": 1, "disagree": 0}, "mean_difference": 0.12, "mean_absolute_difference_as_percent_of_the_mean_size": 11.8, "mean_absolute_difference_in_changes_between_members_as_percent_of_their_mean_size": 10.7}, "rev-vdW-DF2 against r²SCAN+rVV10": {"on_each_member's_sign": {"agree": 2, "disagree": 0}, "on_each_pair's_order": {"agree": 1, "disagree": 0}, "mean_difference": 0.095, "mean_absolute_difference_as_percent_of_the_mean_size": 16.3, "mean_absolute_difference_in_changes_between_members_as_percent_of_their_mean_size": 19.5}, "ωB97M-V against r²SCAN+rVV10": {"on_each_member's_sign": {"agree": 2, "disagree": 0}, "on_each_pair's_order": {"agree": 1, "disagree": 0}, "mean_difference": -0.02, "mean_absolute_difference_as_percent_of_the_mean_size": 3.0, "mean_absolute_difference_in_changes_between_members_as_percent_of_their_mean_size": 3.6}, "RPBE against r²SCAN+rVV10": {"on_each_member's_sign": {"agree": 1, "disagree": 1}, "on_each_pair's_order": {"agree": 1, "disagree": 0}, "mean_difference": 0.81, "mean_absolute_difference_as_percent_of_the_mean_size": 79.8, "mean_absolute_difference_in_changes_between_members_as_percent_of_their_mean_size": 55.6}}}, {"quantity": "the energy for the atom to leave with its ligands, in eV", "methods_and_checks": ["A model of a step in thermal atomic layer etching. Materials and reagents are varied systematically, so this pair needn't be a known or workable etch. Each value is the energy of its equation's right side less the left, so a large positive one is a very unfavourable step. What isn't in square brackets is a gas. Each gas is the one written molecule, though some would condense or form dimers, as those of Al and Ga do strongly. Plane-wave PAW DFT, with no zero-point terms. Learned potentials proposed the structures, r²SCAN+rVV10 converged them, and any other method is a single point on those. RPBE has no dispersion term, so can put a state that dispersion binds, as it does a large adsorbed molecule, far too high. This sort of step hasn't been checked against measurements on surfaces. With two or more ligands on the atom, one search alone can miss a far lower form. "], "members": [{"member": "1", "note": "[Al with 1 THF] → [vacancy] + AlF₃(THF). With 1 THF, 1 of the surface's own F has gone to a new site, and that state's energy includes this, on which the methods can differ much. By a learned potential, the surface with 1 THF on its Al atom is metastable by about 0.4 eV. In r²SCAN+rVV10 the vacancy can heal by 0.8 eV.", "r²SCAN+rVV10": 5.81, "HSE06-D3(BJ)": 5.27, "rev-vdW-DF2": 4.81, "RPBE": 2.66, "ωB97M-V": 5.63}, {"member": "2", "note": "[Al with 2 THF] → [vacancy] + AlF₃(THF)₂. With 2 THF, the Al atom has moved 2.9 Å from its site, and is already partly removed. By a learned potential, the surface with 2 THF on its Al atom is metastable by about 2.1 eV. In r²SCAN+rVV10 the vacancy can heal by 0.8 eV.", "r²SCAN+rVV10": 5.16, "HSE06-D3(BJ)": 4.74, "rev-vdW-DF2": 4.39, "RPBE": 2.32, "ωB97M-V": 5.05}], "agreement": {"margin": 0.03, "all methods but RPBE": {"on_each_member's_sign": {"agree": 2, "disagree": 0}, "on_each_pair's_order": {"agree": 1, "disagree": 0}}, "all methods": {"on_each_member's_sign": {"agree": 2, "disagree": 0}, "on_each_pair's_order": {"agree": 1, "disagree": 0}}, "HSE06-D3(BJ) against r²SCAN+rVV10": {"on_each_member's_sign": {"agree": 2, "disagree": 0}, "on_each_pair's_order": {"agree": 1, "disagree": 0}, "mean_difference": -0.48, "mean_absolute_difference_as_percent_of_the_mean_size": 8.8, "mean_absolute_difference_in_changes_between_members_as_percent_of_their_mean_size": 18.5}, "rev-vdW-DF2 against r²SCAN+rVV10": {"on_each_member's_sign": {"agree": 2, "disagree": 0}, "on_each_pair's_order": {"agree": 1, "disagree": 0}, "mean_difference": -0.885, "mean_absolute_difference_as_percent_of_the_mean_size": 16.1, "mean_absolute_difference_in_changes_between_members_as_percent_of_their_mean_size": 35.4}, "ωB97M-V against r²SCAN+rVV10": {"on_each_member's_sign": {"agree": 2, "disagree": 0}, "on_each_pair's_order": {"agree": 1, "disagree": 0}, "mean_difference": -0.145, "mean_absolute_difference_as_percent_of_the_mean_size": 2.6, "mean_absolute_difference_in_changes_between_members_as_percent_of_their_mean_size": 10.8}, "RPBE against r²SCAN+rVV10": {"on_each_member's_sign": {"agree": 2, "disagree": 0}, "on_each_pair's_order": {"agree": 1, "disagree": 0}, "mean_difference": -3.0, "mean_absolute_difference_as_percent_of_the_mean_size": 54.6, "mean_absolute_difference_in_changes_between_members_as_percent_of_their_mean_size": 47.7}}}, {"quantity": "the energy of the whole removal from this site, in eV", "methods_and_checks": ["A model of a step in thermal atomic layer etching. Materials and reagents are varied systematically, so this pair needn't be a known or workable etch. Each value is the energy of its equation's right side less the left, so a large positive one is a very unfavourable step. What isn't in square brackets is a gas. Each gas is the one written molecule, though some would condense or form dimers, as those of Al and Ga do strongly. Plane-wave PAW DFT, with no zero-point terms. Learned potentials proposed the structures, r²SCAN+rVV10 converged them, and any other method is a single point on those. RPBE has no dispersion term, so can put a state that dispersion binds, as it does a large adsorbed molecule, far too high. This sort of step hasn't been checked against measurements on surfaces. With two or more ligands on the atom, one search alone can miss a far lower form. "], "members": [{"member": "1", "note": "[surface] + THF → [vacancy] + AlF₃(THF). In r²SCAN+rVV10 the vacancy can heal by 0.8 eV.", "r²SCAN+rVV10": 3.95, "HSE06-D3(BJ)": 3.62, "rev-vdW-DF2": 3.21, "RPBE": 2.08, "ωB97M-V": 3.78}, {"member": "2", "note": "[surface] + 2 THF → [vacancy] + AlF₃(THF)₂. In r²SCAN+rVV10 the vacancy can heal by 0.8 eV.", "r²SCAN+rVV10": 3.13, "HSE06-D3(BJ)": 2.95, "rev-vdW-DF2": 2.55, "RPBE": 1.91, "ωB97M-V": 2.98}], "agreement": {"margin": 0.03, "all methods but RPBE": {"on_each_member's_sign": {"agree": 2, "disagree": 0}, "on_each_pair's_order": {"agree": 1, "disagree": 0}}, "all methods": {"on_each_member's_sign": {"agree": 2, "disagree": 0}, "on_each_pair's_order": {"agree": 1, "disagree": 0}}, "HSE06-D3(BJ) against r²SCAN+rVV10": {"on_each_member's_sign": {"agree": 2, "disagree": 0}, "on_each_pair's_order": {"agree": 1, "disagree": 0}, "mean_difference": -0.255, "mean_absolute_difference_as_percent_of_the_mean_size": 7.2, "mean_absolute_difference_in_changes_between_members_as_percent_of_their_mean_size": 18.3}, "rev-vdW-DF2 against r²SCAN+rVV10": {"on_each_member's_sign": {"agree": 2, "disagree": 0}, "on_each_pair's_order": {"agree": 1, "disagree": 0}, "mean_difference": -0.66, "mean_absolute_difference_as_percent_of_the_mean_size": 18.6, "mean_absolute_difference_in_changes_between_members_as_percent_of_their_mean_size": 19.5}, "ωB97M-V against r²SCAN+rVV10": {"on_each_member's_sign": {"agree": 2, "disagree": 0}, "on_each_pair's_order": {"agree": 1, "disagree": 0}, "mean_difference": -0.16, "mean_absolute_difference_as_percent_of_the_mean_size": 4.5, "mean_absolute_difference_in_changes_between_members_as_percent_of_their_mean_size": 2.4}, "RPBE against r²SCAN+rVV10": {"on_each_member's_sign": {"agree": 2, "disagree": 0}, "on_each_pair's_order": {"agree": 1, "disagree": 0}, "mean_difference": -1.54, "mean_absolute_difference_as_percent_of_the_mean_size": 43.6, "mean_absolute_difference_in_changes_between_members_as_percent_of_their_mean_size": 79.3}}}, {"quantity": "the energy of the whole removal from the bulk crystal, in eV", "methods_and_checks": ["A model of a step in thermal atomic layer etching. Materials and reagents are varied systematically, so this pair needn't be a known or workable etch. Each value is the energy of its equation's right side less the left, so a large positive one is a very unfavourable step. What isn't in square brackets is a gas. Each gas is the one written molecule, though some would condense or form dimers, as those of Al and Ga do strongly. Plane-wave PAW DFT, with no zero-point terms. Learned potentials proposed the structures, r²SCAN+rVV10 converged them, and any other method is a single point on those. RPBE has no dispersion term, so can put a state that dispersion binds, as it does a large adsorbed molecule, far too high. This sort of step hasn't been checked against measurements on surfaces. With two or more ligands on the atom, one search alone can miss a far lower form. "], "members": [{"member": "1", "note": "[Al's share of the crystal] + THF → AlF₃(THF).", "r²SCAN+rVV10": 1.62, "HSE06-D3(BJ)": 1.45, "rev-vdW-DF2": 1.23, "RPBE": 0.57, "ωB97M-V": 1.51}, {"member": "2", "note": "[Al's share of the crystal] + 2 THF → AlF₃(THF)₂.", "r²SCAN+rVV10": 0.8, "HSE06-D3(BJ)": 0.78, "rev-vdW-DF2": 0.57, "RPBE": 0.4, "ωB97M-V": 0.72}], "agreement": {"margin": 0.03, "all methods but RPBE": {"on_each_member's_sign": {"agree": 2, "disagree": 0}, "on_each_pair's_order": {"agree": 1, "disagree": 0}}, "all methods": {"on_each_member's_sign": {"agree": 2, "disagree": 0}, "on_each_pair's_order": {"agree": 1, "disagree": 0}}, "HSE06-D3(BJ) against r²SCAN+rVV10": {"on_each_member's_sign": {"agree": 2, "disagree": 0}, "on_each_pair's_order": {"agree": 1, "disagree": 0}, "mean_difference": -0.095, "mean_absolute_difference_as_percent_of_the_mean_size": 7.9, "mean_absolute_difference_in_changes_between_members_as_percent_of_their_mean_size": 18.3}, "rev-vdW-DF2 against r²SCAN+rVV10": {"on_each_member's_sign": {"agree": 2, "disagree": 0}, "on_each_pair's_order": {"agree": 1, "disagree": 0}, "mean_difference": -0.31, "mean_absolute_difference_as_percent_of_the_mean_size": 25.6, "mean_absolute_difference_in_changes_between_members_as_percent_of_their_mean_size": 19.5}, "ωB97M-V against r²SCAN+rVV10": {"on_each_member's_sign": {"agree": 2, "disagree": 0}, "on_each_pair's_order": {"agree": 1, "disagree": 0}, "mean_difference": -0.095, "mean_absolute_difference_as_percent_of_the_mean_size": 7.9, "mean_absolute_difference_in_changes_between_members_as_percent_of_their_mean_size": 3.7}, "RPBE against r²SCAN+rVV10": {"on_each_member's_sign": {"agree": 2, "disagree": 0}, "on_each_pair's_order": {"agree": 1, "disagree": 0}, "mean_difference": -0.725, "mean_absolute_difference_as_percent_of_the_mean_size": 59.9, "mean_absolute_difference_in_changes_between_members_as_percent_of_their_mean_size": 79.3}}}]}